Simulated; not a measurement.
{"series": "Adsorption of compounds of Al on TiN(111), with a full layer of O in the places of the next N, and H on one O in three", "what_changes": "the ligands", "about": "These values are gathered from the members' own records, and the series may have further members that aren't given here. A pair of members is compared in the methods that have both. The methods disagree on it if two put it in opposite orders, each by more than any stated margin, and it's otherwise too close to tell if one is within that margin. Signs are counted likewise. A percentage is null where the mean size is within the margin. Agreement between methods doesn't show that they're right.", "quantities": [{"quantity": "adsorption energy, in eV", "methods_and_checks": ["Plane-wave PAW DFT, with one adsorbate in a periodic slab's cell. A learned potential proposed the poses, r²SCAN+rVV10 relaxed the best, and the other functionals took its lowest structure, which they relaxed again on metals and left as it was elsewhere, so another form may be lower in them. Each value is for the lowest structure found in which the adsorbate stays whole, counted from the clean slab and the free adsorbate, and is negative for binding. A member that reacted in every start, or in effect in its lowest structure, is missing. Reactions weren't searched for and no barrier was calculated, so a member with no remark on a lower product may be only metastable too. Members can also differ in their cell, as each one's coverage shows, and unlike surfaces in their slab's thickness and in how fully they're ended."], "members": [{"member": "AlCl3", "note": "1.1 per nm²; Al bonded to the surface's O at 1.81 Å, hydrogen-bonded; counted from the monomer, though its vapour can be largely dimers; its class is unchecked against measurements", "r²SCAN+rVV10": -2.54, "rev-vdW-DF2": -2.32, "vdW-DF2": -2.06}, {"member": "AlMe2Cl", "note": "1.1 per nm²; Al bonded to the surface's O at 1.87 Å, hydrogen-bonded; counted from the monomer, though its vapour can be largely dimers; its class is unchecked against measurements", "r²SCAN+rVV10": -1.97, "rev-vdW-DF2": -1.74, "vdW-DF2": -1.49}, {"member": "AlMe3", "note": "1.1 per nm²; Al bonded to the surface's O at 1.91 Å; counted from the monomer, though its vapour can be largely dimers; its class is unchecked against measurements", "r²SCAN+rVV10": -1.7, "rev-vdW-DF2": -1.46, "vdW-DF2": -1.22}, {"member": "AlMe2(OiPr)", "note": "1.1 per nm²; no bond to the surface; counted from the monomer, though its vapour can be largely dimers; the search also met a lower product of a reaction, at -2.59 eV in r²SCAN+rVV10; its class is unchecked against measurements", "r²SCAN+rVV10": -0.71, "rev-vdW-DF2": -0.62, "vdW-DF2": -0.62}, {"member": "AlEt3", "note": "1.1 per nm²; Al bonded to the surface's O at 1.91 Å; counted from the monomer, though its vapour can be largely dimers; its class is unchecked against measurements", "r²SCAN+rVV10": -1.79, "rev-vdW-DF2": -1.52, "vdW-DF2": -1.23}], "agreement": {"margin": 0.05, "all methods": {"on_each_member's_sign": {"agree": 5, "disagree": 0}, "on_each_pair's_order": {"agree": 9, "disagree": 0, "too_close_to_tell": 1}}, "rev-vdW-DF2 against r²SCAN+rVV10": {"on_each_member's_sign": {"agree": 5, "disagree": 0}, "on_each_pair's_order": {"agree": 10, "disagree": 0}, "mean_difference": 0.21, "mean_absolute_difference_as_percent_of_the_mean_size": 12.1, "mean_absolute_difference_in_changes_between_members_as_percent_of_their_mean_size": 9.7}, "vdW-DF2 against r²SCAN+rVV10": {"on_each_member's_sign": {"agree": 5, "disagree": 0}, "on_each_pair's_order": {"agree": 9, "disagree": 0, "too_close_to_tell": 1}, "mean_difference": 0.418, "mean_absolute_difference_as_percent_of_the_mean_size": 24.0, "mean_absolute_difference_in_changes_between_members_as_percent_of_their_mean_size": 23.9}}}]}